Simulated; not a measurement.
{"series": "Adsorption of MeOH on hydroxylated HfO₂, beyond DFT", "what_changes": "its form and face", "about": "These values are gathered from the members' own records, and the series may have further members that aren't given here. A pair of members is compared in the methods that have both. The methods disagree on it if two put it in opposite orders, each by more than any stated margin, and it's otherwise too close to tell if one is within that margin. Signs are counted likewise. A percentage is null where the mean size is within the margin. Agreement between methods doesn't show that they're right.", "quantities": [{"quantity": "adsorption energy, in eV", "methods_and_checks": ["Plane-wave PAW DFT, with one adsorbate in a periodic slab's cell. A learned potential proposed the poses, r²SCAN+rVV10 relaxed the best, and the other functionals took its lowest structure, which they relaxed again on metals and left as it was elsewhere, so another form may be lower in them. Each value is for the lowest structure found in which the adsorbate stays whole, counted from the clean slab and the free adsorbate, and is negative for binding. A member that reacted in every start, or in effect in its lowest structure, is missing. Reactions weren't searched for and no barrier was calculated, so a member with no remark on a lower product may be only metastable too. Members can also differ in their cell, as each one's coverage shows, and unlike surfaces in their slab's thickness and in how fully they're ended. The methods beyond DFT are single points on r²SCAN+rVV10's structures. The RPA takes the whole slab and PBEsol's orbitals, and rSE adds renormalised single excitations. A CCSD(T)-corrected value is RPA+rSE's on the slab, or failing that r²SCAN+rVV10's, plus CCSD(T)'s difference from it on a capped cluster."], "members": [{"member": "hydroxylated monoclinic HfO₂(-111), with 2.3 terminal OH and 2.3 bridging OH per nm²", "note": "0.8 per nm²; O bonded to the surface's Hf at 2.28 Å, hydrogen-bonded; in r²SCAN+rVV10 its class is unchecked against measurements; in RPA+rSE its class is unchecked against measurements", "RPA+rSE": -1.45, "RPA": -1.31, "r²SCAN+rVV10": -1.45, "rev-vdW-DF2": -1.28, "RPBE-D3": -1.15, "HSE06-D3": -1.39, "ωB97M-V": -1.46}, {"member": "amorphous HfO₂ with 6.7 OH per nm²", "note": "0.8 per nm²; O bonded to the surface's Hf at 2.29 Å, hydrogen-bonded, reaching below the outermost atoms; in r²SCAN+rVV10 its class is unchecked against measurements; in RPA+rSE its class is unchecked against measurements", "RPA+rSE": -1.15, "RPA": -0.93, "r²SCAN+rVV10": -1.14, "rev-vdW-DF2": -0.99, "RPBE-D3": -0.86, "HSE06-D3": -1.05, "ωB97M-V": -1.11}], "agreement": {"margin": 0.05, "all methods": {"on_each_member's_sign": {"agree": 2, "disagree": 0}, "on_each_pair's_order": {"agree": 1, "disagree": 0}}, "RPA against RPA+rSE": {"on_each_member's_sign": {"agree": 2, "disagree": 0}, "on_each_pair's_order": {"agree": 1, "disagree": 0}, "mean_difference": 0.18, "mean_absolute_difference_as_percent_of_the_mean_size": 13.8, "mean_absolute_difference_in_changes_between_members_as_percent_of_their_mean_size": 26.7}, "r²SCAN+rVV10 against RPA+rSE": {"on_each_member's_sign": {"agree": 2, "disagree": 0}, "on_each_pair's_order": {"agree": 1, "disagree": 0}, "mean_difference": 0.005, "mean_absolute_difference_as_percent_of_the_mean_size": 0.4, "mean_absolute_difference_in_changes_between_members_as_percent_of_their_mean_size": 3.3}, "rev-vdW-DF2 against RPA+rSE": {"on_each_member's_sign": {"agree": 2, "disagree": 0}, "on_each_pair's_order": {"agree": 1, "disagree": 0}, "mean_difference": 0.165, "mean_absolute_difference_as_percent_of_the_mean_size": 12.7, "mean_absolute_difference_in_changes_between_members_as_percent_of_their_mean_size": 3.3}, "RPBE-D3 against RPA+rSE": {"on_each_member's_sign": {"agree": 2, "disagree": 0}, "on_each_pair's_order": {"agree": 1, "disagree": 0}, "mean_difference": 0.295, "mean_absolute_difference_as_percent_of_the_mean_size": 22.7, "mean_absolute_difference_in_changes_between_members_as_percent_of_their_mean_size": 3.3}, "HSE06-D3 against RPA+rSE": {"on_each_member's_sign": {"agree": 2, "disagree": 0}, "on_each_pair's_order": {"agree": 1, "disagree": 0}, "mean_difference": 0.08, "mean_absolute_difference_as_percent_of_the_mean_size": 6.2, "mean_absolute_difference_in_changes_between_members_as_percent_of_their_mean_size": 13.3}, "ωB97M-V against RPA+rSE": {"on_each_member's_sign": {"agree": 2, "disagree": 0}, "on_each_pair's_order": {"agree": 1, "disagree": 0}, "mean_difference": 0.015, "mean_absolute_difference_as_percent_of_the_mean_size": 1.9, "mean_absolute_difference_in_changes_between_members_as_percent_of_their_mean_size": 16.7}}}]}